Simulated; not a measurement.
{"material": "amorphous Si₅₉Y₄₁ oxynitride with 8% N", "family": "silicate, aluminate and oxynitride glasses", "design": {"Al": 0, "Mg": 0, "Sr": 0, "La": 0, "Y": 41, "Sc": 0, "Ta": 0, "Ti": 0, "nitrogen": 8}, "nominal_atomic_percent": {"Si": 21.64, "Y": 15.04, "O": 58.25, "N": 5.07}, "method": "One small cell of this glass, which a learned potential quenched from the melt. r²SCAN in the DFT code relaxed the atoms without spin, in a cell whose volume the potential had set, and HSE06 was run on the result. A gap lies between a cell's highest filled and lowest empty levels at Γ, so tail and defect states count. The formation energy is from the elements' crystals and O₂ and N₂ molecules, with no correction. The quench is many orders of magnitude faster than any real melt's, and the glass has no hydrogen or pores, so a deposited film may be denser or lighter. This composition may crystallise, unmix or lose nitrogen when it is really melted.", "check_against_measurements": "None of these values has been checked against measurements.", "atoms_in_the_cell": {"N": 4, "O": 48, "Si": 18, "Y": 12}, "shows_crystalline_order": false, "formation_energy_ev_per_atom": -3.1, "r2scan_gap_ev": 4.16, "hse06_gap_ev": 5.078, "relaxation": {"converged": true, "steps": 9, "energy_change_ev": -0.196, "largest_force_left_ev_per_angstrom": 0.038}, "structure_from_the_learned_potential": {"cubic_cell_side_angstrom": 10.358, "positions_angstrom": {"N": [[8.731, 1.652, 5.391], [7.453, 1.926, 9.963], [7.62, 6.796, 4.162], [2.491, 7.184, 3.759]], "O": [[8.768, 9.617, 7.478], [6.825, 8.679, 6.051], [5.206, 7.957, 4.025], [8.571, 5.902, 6.544], [3.472, 9.011, 5.635], [1.979, 3.182, 6.428], [0.756, 7.766, 9.528], [7.022, 4.739, 8.355], [3.207, 6.914, 7.285], [1.208, 8.768, 7.031], [0.835, 2.134, 3.617], [7.185, 9.847, 0.723], [6.612, 1.79, 7.142], [0.851, 1.362, 7.983], [9.121, 4.624, 4.2], [9.264, 3.547, 7.375], [3.754, 9.69, 2.979], [3.504, 5.115, 5.327], [1.855, 5.405, 0.43], [2.143, 3.355, 9.173], [3.593, 1.722, 7.718], [9.446, 5.666, 8.91], [10.344, 6.878, 5.14], [7.639, 7.596, 8.459], [2.122, 9.775, 0.826], [6.411, 3.447, 5.092], [8.52, 1.199, 2.031], [2.327, 2.872, 1.407], [4.633, 0.491, 0.804], [5.431, 3.519, 9.918], [10.337, 3.665, 0.486], [1.92, 4.503, 3.433], [5.04, 6.183, 9.554], [6.139, 9.604, 8.487], [4.527, 4.579, 7.578], [4.554, 5.326, 3.007], [3.267, 9.146, 8.49], [7.574, 4.508, 1.016], [3.481, 2.398, 3.793], [7.835, 7.158, 1.393], [0.744, 9.23, 3.993], [9.977, 7.233, 2.701], [5.986, 1.021, 4.702], [5.632, 6.411, 6.079], [9.543, 0.301, 9.96], [8.052, 9.235, 3.253], [4.271, 8.241, 0.814], [6.16, 2.674, 1.992]], "Si": [[2.792, 8.561, 7.056], [2.167, 2.884, 3.028], [8.935, 6.011, 4.957], [8.27, 0.708, 0.506], [3.152, 5.543, 3.742], [6.323, 7.509, 5.091], [8.532, 4.879, 7.859], [3.63, 9.679, 1.31], [7.068, 1.942, 5.535], [3.647, 8.488, 4.089], [1.561, 3.791, 0.285], [8.325, 7.733, 2.812], [5.515, 4.802, 8.902], [0.787, 7.656, 3.88], [2.095, 2.405, 7.853], [4.209, 5.838, 6.572], [6.787, 3.159, 0.554], [7.29, 8.933, 7.589]], "Y": [[2.871, 7.086, 9.884], [9.875, 7.58, 7.754], [9.667, 0.446, 3.709], [9.624, 5.648, 0.695], [1.147, 9.927, 9.306], [5.29, 1.145, 9.034], [4.284, 2.679, 5.716], [0.002, 3.227, 5.369], [8.821, 1.448, 7.975], [6.555, 4.528, 3.166], [6.188, 0.534, 2.599], [6.354, 7.982, 10.26]]}}, "structure_relaxed_by_dft": {"cubic_cell_side_angstrom": 10.358, "positions_angstrom": {"N": [[8.744, 1.635, 5.375], [7.446, 1.931, 9.975], [7.613, 6.799, 4.128], [2.508, 7.175, 3.794]], "O": [[8.796, 9.65, 7.504], [6.896, 8.694, 6.036], [5.207, 8.06, 4.035], [8.523, 5.895, 6.503], [3.447, 9.037, 5.668], [1.963, 3.122, 6.433], [0.653, 7.689, 9.54], [7.003, 4.758, 8.33], [3.144, 6.88, 7.196], [1.196, 8.79, 7.073], [0.85, 2.144, 3.594], [7.071, 9.897, 0.77], [6.626, 1.797, 7.147], [0.855, 1.364, 8.083], [9.107, 4.624, 4.178], [9.231, 3.542, 7.342], [3.666, 9.704, 2.994], [3.56, 5.049, 5.287], [1.855, 5.417, 0.475], [2.161, 3.384, 9.171], [3.59, 1.698, 7.749], [9.452, 5.654, 8.834], [10.344, 6.855, 5.163], [7.666, 7.615, 8.43], [2.162, 9.345, 0.778], [6.433, 3.44, 5.076], [8.412, 1.243, 2.09], [2.311, 2.847, 1.388], [4.485, 0.502, 0.805], [5.424, 3.558, 9.9], [10.342, 3.701, 0.44], [1.966, 4.513, 3.384], [5.024, 6.231, 9.516], [6.168, 9.623, 8.482], [4.531, 4.584, 7.557], [4.588, 5.395, 2.963], [3.241, 9.054, 8.537], [7.578, 4.539, 0.996], [3.505, 2.386, 3.766], [7.914, 7.183, 1.357], [0.777, 9.218, 4.039], [10.023, 7.201, 2.724], [5.979, 1.03, 4.727], [5.592, 6.482, 6.067], [9.505, 0.262, 10.077], [8.159, 9.225, 3.24], [4.428, 8.213, 0.915], [6.117, 2.72, 1.953]], "Si": [[2.774, 8.534, 7.08], [2.184, 2.882, 3.009], [8.918, 6.003, 4.932], [8.212, 0.712, 0.572], [3.194, 5.541, 3.722], [6.334, 7.546, 5.076], [8.503, 4.876, 7.813], [3.642, 9.589, 1.326], [7.085, 1.943, 5.552], [3.625, 8.518, 4.123], [1.573, 3.806, 0.278], [8.382, 7.73, 2.791], [5.494, 4.835, 8.887], [0.804, 7.654, 3.91], [2.097, 2.394, 7.877], [4.198, 5.825, 6.547], [6.793, 3.202, 0.525], [7.324, 8.961, 7.585]], "Y": [[2.861, 7.175, 10.016], [9.873, 7.553, 7.691], [9.669, 0.451, 3.687], [9.75, 5.737, 0.597], [1.079, 9.863, 9.341], [5.317, 1.156, 9.053], [4.274, 2.631, 5.711], [10.345, 3.214, 5.353], [8.835, 1.477, 8.043], [6.588, 4.531, 3.158], [6.076, 0.621, 2.6], [6.418, 7.978, 10.259]]}}, "run_times": ["a learned potential's quench at 7 K/ps in LAMMPS, 4 melts to a run, 4 runs (398 atoms): 3,286 to 3,378 s each on 4 vCPUs (Intel Xeon).", "a learned potential's quench of 6 small cells in LAMMPS (79 atoms): 200 s on 4 vCPUs (AMD EPYC).", "r²SCAN relaxation, 6 runs (79 to 82 atoms): 21 to 116 s each on 16 vCPUs (AMD EPYC, Intel Xeon).", "r²SCAN single point, 6 runs (79 to 82 atoms): 7 to 14 s each on 16 vCPUs (AMD EPYC).", "HSE06 single point, 6 runs (79 to 82 atoms): 18 to 26 s each on 16 vCPUs (AMD EPYC, Intel Xeon)."]}